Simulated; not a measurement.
{"material": "Fm-3m K₂Te(110) on P-4m2 Si₃Ge(112) [diamond structure (110)]", "family": "junctions of semiconductors and insulators", "design": {"substrate": "Si3Ge", "film": "K2Te", "fit": 1}, "method": "One abrupt interface between two stoichiometric slabs in vacuum, at 0 K, with the film strained to the substrate. Indices are on the axes of each space group's standard setting. Each crystal was relaxed beforehand in r²SCAN+rVV10 in VASP. The learned potential PET-MAD ranked its faces and endings, and with D3 chose the arrangement, and but for magnetic metals and some other magnets set the film's thinning and inner displacements and each slab's far face, which DFT holds as they are. r²SCAN+rVV10 in our DFT code (PAW, 480 eV, dipole correction) relaxed up to 6 Å on each side of the interface, and the same atoms of each slab alone, for up to three pairs of endings. The values are those of the pair with the highest work of separation less the cost of its two cuts, which is the potential's less what the bare slabs gain in DFT. Band edges are those of the unstrained bulk crystals in HSE06, plus any spin–orbit shift from r²SCAN in VASP, lined up by the atoms' potentials in each slab's middle, and followed to the interface along any field there.", "check_against_measurements": {"summary": "The valence offsets were compared with published measurements on 103 pairs, whatever face was measured, and the conduction offsets on 40, many of them derived from measured gaps. They were 0.91 and 0.93 eV off (root mean square). Half of the valence offsets were within 0.38 eV, but 19 missed by over 1 eV, and the worst by 3.9 eV. Sorted afterwards, those with a face that is said to be made neutral by a partly filled plane, or with a warning of a field, did no better than predicting no change, and those with a gap of over 6 eV were about 1.2 eV off. The work and the dipole are unchecked. About a fifth of the library was added after this comparison: most of its magnets, ordered alloys and semimetals, every crystal of over 24 atoms, and those with Pr, Nd or a noble gas.", "properties": {"valence offset": {"bar": "missed, with a mean error in a change of 0.92 eV, against a bar of 0.35 and 1.76 for predicting no change", "least_change_taken_as_resolved": "0.95 eV"}, "conduction offset": {"bar": "missed, with a mean error in a change of 0.70 eV, against a bar of 0.35 and 1.42 for predicting no change", "least_change_taken_as_resolved": "0.95 eV"}}}, "known_limit": "Our DFT code often warns that a k-mesh, which is shifted off Γ, lacks the crystal's symmetry. For 107 bulk crystals with that warning, the HSE06 gaps were within 0.1 eV of VASP's. Its effect on the slabs is untested.", "warnings": ["Si₃Ge is a small ordered cell, which stands for a crystal whose mixed atoms are usually disordered. Its gap and band edges may differ from a random one's by a few tenths of an eV.", "Nothing tests how far the two crystals would react in time, or whether this interface could be grown. Other faces, endings or oxygen contents can give very different values."], "caution": "Some of these results are doubtful; see the notes after them.", "substrate": {"formula": "Si3Ge", "space_group": "P-4m2", "lattice_lengths_A": [3.868, 3.868, 5.496], "face": "(112)", "cells_in_the_ending": 1, "outer_planes_before_relaxing": "Si₃Ge, Si₃Ge at 2.0 Å", "on_the_relaxed_bare_face": "each element's outermost atom lies at a depth of 0.0 Å for Ge and 0.3 Å for Si", "hse06_gap_eV": 0.82, "r2scan_rvv10_gap_without_spin_orbit_coupling_eV": 0.47, "spin_orbit_coupling_included": true, "bare_ionisation_energy_eV": 5.23, "bare_electron_affinity_eV": 4.41}, "film": {"formula": "K2Te", "space_group": "Fm-3m", "lattice_lengths_A": [8.131, 8.131, 8.131], "face": "(110)", "cells_in_the_ending": 1, "outer_planes_before_relaxing": "K₂Te, K₂Te at 2.9 Å", "on_the_relaxed_bare_face": "each element's outermost atom lies at a depth of 0.0 Å for K and 0.0 Å for Te", "note": "The lattice lengths are the unstrained crystal's, and the bare levels the strained film's.", "hse06_gap_eV": 2.78, "r2scan_rvv10_gap_without_spin_orbit_coupling_eV": 2.53, "spin_orbit_coupling_included": true, "bare_ionisation_energy_eV": 4.43, "bare_electron_affinity_eV": 1.65}, "fit": "1 cell of K₂Te(110) on 1 of Si₃Ge(112), with [1-10] along [1-10], in 42.4 Å² and 73 atoms; the film is strained by −4.6% and −4.9% in the plane and +4.1% along its normal", "values": {"valence_offset_eV": -1.58, "conduction_offset_eV": 0.37, "work_of_separation_J_per_m2": 0.7, "shortest_distance_across_A": 2.6, "interface_dipole_eV": -2.39, "alignment": "straddling (type I), with the lower conduction edge in Si₃Ge and the higher valence edge in Si₃Ge"}, "standard_errors": {}, "definitions": {"valence_offset_eV": "The film's valence edge less the substrate's.", "conduction_offset_eV": "The film's conduction edge less the substrate's.", "work_of_separation_J_per_m2": "The energy to part the interface into two relaxed slabs, with the film still strained.", "shortest_distance_across_A": "The shortest distance between an atom of the substrate and one of the film.", "interface_dipole_eV": "How far joining raises the film's levels against the substrate's, from where a common vacuum level puts them."}, "search": ["the learned potential PET-MAD, with D3's dispersion, relaxed 32 placings, and has a work of separation of 0.71 J/m² for this one", "Si₃Ge ends, before relaxing and in one cell of its face, in Si₃Ge, Si₃Ge at 2.0 Å", "K₂Te ends, before relaxing and in one cell of its face, in K₂Te, K₂Te at 2.9 Å", "Si₃Ge's indices are on its ordered cell's axes, and its (112) is the (110) face of its parent diamond structure", "the far face of Si₃Ge, away from the interface, is capped with hydrogen, which the count of atoms includes"], "other_endings": [], "bonding": "shortest distance across 2.60 Å (Te–Si, the film's atom first); contacts within 1.17 times their covalent radii and 0.7 Å of both atoms' shortest: Te–Si 2.4 per nm² at 2.60 Å, K–Si 4.7 per nm² at 3.19–3.29 Å, K–Ge 4.7 per nm² at 3.53–3.62 Å", "structure": {"cell_A": [[5.47, 0.0, 0.0], [0.0, 7.754, 0.0], [0.0, 0.0, 56.0]], "symbols": "Si Ge Si Si Si Ge Si Si Si Ge Si Si Si Ge Si Si Si Ge Si Si Si Ge Si Si Si Ge Si Si Si Ge Si Si Si Ge Si Si Si Ge Si Si Si Ge Si Si Si Ge Si Si H H H H K K Te K K Te K K Te K K Te K K Te K K Te K K Te", "substrate_atoms": 52, "positions_from_the_learned_potential_A": [[1.41, 3.8, 7.83], [2.72, 5.78, 7.84], [2.72, 1.87, 7.86], [1.35, 7.72, 7.86], [4.11, 1.85, 9.75], [0.01, 3.82, 9.76], [5.47, 7.69, 9.78], [4.1, 5.77, 9.78], [1.37, 7.66, 11.68], [2.73, 1.87, 11.7], [2.74, 5.75, 11.7], [1.37, 3.84, 11.72], [4.1, 5.72, 13.62], [0.0, 7.68, 13.64], [0.0, 3.8, 13.64], [4.1, 1.89, 13.66], [1.37, 3.79, 15.56], [2.74, 5.75, 15.57], [2.74, 1.88, 15.57], [1.37, 7.71, 15.59], [4.1, 1.86, 17.49], [0.0, 3.82, 17.51], [0.0, 7.7, 17.51], [4.1, 5.78, 17.53], [1.37, 7.69, 19.43], [2.74, 1.89, 19.45], [2.74, 5.77, 19.45], [1.37, 3.85, 19.47], [4.1, 5.76, 21.37], [0.0, 7.72, 21.39], [0.0, 3.84, 21.39], [4.1, 1.92, 21.41], [1.37, 3.83, 23.31], [2.74, 5.79, 23.33], [2.74, 1.91, 23.33], [1.37, 7.75, 23.35], [4.1, 1.89, 25.24], [0.04, 3.85, 25.35], [5.45, 7.73, 25.27], [4.11, 5.81, 25.25], [1.18, 7.57, 27.32], [2.68, 1.78, 27.17], [2.77, 5.83, 27.17], [1.49, 3.85, 27.34], [4.66, 6.08, 28.5], [0.29, 0.15, 29.63], [5.41, 3.96, 29.12], [4.43, 1.89, 28.71], [0.53, 3.8, 6.62], [3.62, 5.8, 6.6], [3.58, 1.84, 6.63], [0.48, 7.72, 6.65], [3.07, 2.1, 49.4], [3.07, 5.89, 49.4], [0.33, 3.99, 49.34], [0.33, 5.85, 46.44], [0.33, 2.14, 46.44], [3.06, 0.12, 46.5], [3.07, 1.98, 43.49], [3.07, 6.0, 43.48], [0.34, 3.99, 43.48], [0.34, 5.86, 40.49], [0.33, 2.12, 40.49], [3.07, 0.11, 40.49], [3.07, 1.98, 37.5], [3.07, 6.0, 37.5], [0.34, 3.99, 37.5], [0.33, 5.89, 34.56], [0.33, 2.09, 34.59], [3.07, 0.1, 34.51], [3.05, 1.93, 31.6], [3.05, 6.17, 31.36], [0.45, 4.02, 31.66]], "relaxed_positions_A": [[1.41, 3.8, 7.83], [2.72, 5.78, 7.84], [2.72, 1.87, 7.86], [1.35, 7.72, 7.86], [4.11, 1.85, 9.75], [0.01, 3.82, 9.76], [5.47, 7.69, 9.78], [4.1, 5.77, 9.78], [1.37, 7.66, 11.68], [2.73, 1.87, 11.7], [2.74, 5.75, 11.7], [1.37, 3.84, 11.72], [4.1, 5.72, 13.62], [0.0, 7.68, 13.64], [0.0, 3.8, 13.64], [4.1, 1.89, 13.66], [1.37, 3.79, 15.56], [2.74, 5.75, 15.57], [2.74, 1.88, 15.57], [1.37, 7.71, 15.59], [4.1, 1.86, 17.49], [0.0, 3.82, 17.51], [0.0, 7.7, 17.51], [4.1, 5.78, 17.53], [1.37, 7.69, 19.43], [2.74, 1.89, 19.45], [2.74, 5.77, 19.45], [1.37, 3.85, 19.47], [4.1, 5.76, 21.37], [0.0, 7.72, 21.39], [0.0, 3.84, 21.39], [4.1, 1.92, 21.41], [1.37, 3.83, 23.31], [2.74, 5.79, 23.33], [2.74, 1.91, 23.33], [1.37, 7.75, 23.35], [4.09, 1.88, 25.26], [0.05, 3.84, 25.36], [5.46, 7.72, 25.27], [4.13, 5.79, 25.23], [1.18, 7.51, 27.31], [2.69, 1.74, 27.21], [2.84, 5.83, 27.17], [1.54, 3.84, 27.34], [4.78, 6.17, 28.49], [0.21, 0.23, 29.78], [5.42, 4.0, 29.13], [4.37, 1.92, 28.87], [0.53, 3.8, 6.62], [3.62, 5.8, 6.6], [3.58, 1.84, 6.63], [0.48, 7.72, 6.65], [3.05, 2.09, 49.44], [3.05, 5.89, 49.44], [0.31, 3.99, 49.39], [0.31, 5.85, 46.48], [0.31, 2.13, 46.48], [3.04, 0.11, 46.55], [3.05, 1.98, 43.53], [3.05, 6.0, 43.53], [0.32, 3.99, 43.53], [0.32, 5.86, 40.54], [0.31, 2.12, 40.54], [3.05, 0.11, 40.54], [3.05, 1.98, 37.55], [3.05, 6.0, 37.55], [0.32, 3.99, 37.55], [0.31, 5.9, 34.57], [0.31, 2.1, 34.6], [3.05, 0.1, 34.59], [2.97, 2.01, 31.72], [3.01, 6.22, 31.26], [0.39, 4.1, 31.69]], "largest_force_eV_per_A": 0.035}, "notes_on_the_results": {"warnings": ["Alone, the slab of Si₃Ge has states deep in its gap, as a face that isn't fully reconstructed does. Its bare levels, the dipole and the work may therefore be far from a real surface's, and so may the line-up where the crystals hardly bond."]}, "run_times": ["structure search with the learned potential PET-MAD and D3 (73 atoms): 248 s on 16 vCPUs (AMD EPYC).", "r²SCAN+rVV10 potentials and edges of a bulk crystal in our DFT code, 2 runs (3 to 4 atoms): 4 to 7 s each on 16 vCPUs (AMD EPYC).", "HSE06 band edges of a bulk crystal in our DFT code, 2 runs (3 to 4 atoms): 6 to 7 s each on 16 vCPUs (AMD EPYC).", "r²SCAN+rVV10 relaxation of a slab in our DFT code, 3 runs (21 to 73 atoms): 15 to 113 s each on 16 vCPUs (AMD EPYC).", "r²SCAN+rVV10 single point of a slab in our DFT code, 3 runs (21 to 73 atoms): 15 to 66 s each on 16 vCPUs (AMD EPYC)."]}